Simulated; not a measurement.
{"material": "amorphous Si₆₃Al₃₇ oxynitride with 27% N", "family": "silicate, aluminate and oxynitride glasses", "design": {"Al": 37, "Mg": 0, "Sr": 0, "La": 0, "Y": 0, "Sc": 0, "Ta": 0, "Ti": 0, "nitrogen": 27}, "nominal_atomic_percent": {"Si": 24.24, "Al": 14.24, "O": 44.91, "N": 16.61}, "method": "One small cell of this glass, which a learned potential quenched from the melt. r²SCAN in the DFT code relaxed the atoms without spin, in a cell whose volume the potential had set, and HSE06 was run on the result. A gap lies between a cell's highest filled and lowest empty levels at Γ, so tail and defect states count. The formation energy is from the elements' crystals and O₂ and N₂ molecules, with no correction. The quench is many orders of magnitude faster than any real melt's, and the glass has no hydrogen or pores, so a deposited film may be denser or lighter. This composition may crystallise, unmix or lose nitrogen when it is really melted.", "check_against_measurements": "None of these values has been checked against measurements.", "atoms_in_the_cell": {"Al": 11, "N": 13, "O": 35, "Si": 19}, "shows_crystalline_order": false, "formation_energy_ev_per_atom": -2.421, "r2scan_gap_ev": 4.154, "hse06_gap_ev": 5.131, "relaxation": {"converged": true, "steps": 5, "energy_change_ev": -0.086, "largest_force_left_ev_per_angstrom": 0.03}, "structure_from_the_learned_potential": {"cubic_cell_side_angstrom": 9.928, "positions_angstrom": {"Al": [[3.616, 3.147, 1.326], [7.382, 1.604, 9.479], [6.355, 5.804, 6.891], [0.987, 4.496, 5.564], [9.281, 6.378, 8.118], [2.624, 5.67, 3.178], [7.628, 5.345, 9.773], [3.376, 2.051, 5.354], [5.975, 2.602, 6.376], [1.349, 2.877, 2.764], [7.235, 8.184, 8.455]], "N": [[4.678, 9.14, 1.38], [0.756, 0.325, 6.52], [6.447, 7.981, 2.562], [3.655, 1.104, 9.26], [0.826, 7.444, 8.602], [1.652, 2.6, 4.643], [2.598, 7.717, 6.227], [3.934, 6.927, 3.491], [6.647, 0.789, 3.253], [8.927, 4.609, 8.651], [7.209, 3.511, 3.465], [4.08, 3.798, 9.622], [0.894, 0.207, 9.358]], "O": [[2.162, 1.95, 1.371], [7.896, 5.174, 1.537], [5.948, 5.465, 8.697], [7.704, 6.896, 7.136], [9.339, 4.61, 4.814], [9.693, 3.203, 2.251], [8.071, 7.034, 9.507], [5.567, 8.808, 8.684], [2.994, 8.477, 9.429], [9.08, 1.271, 4.6], [7.553, 2.835, 0.733], [1.152, 8.455, 1.44], [4.99, 2.549, 4.713], [4.529, 6.317, 0.916], [1.103, 6.378, 2.973], [6.836, 4.229, 6.064], [0.236, 3.028, 6.643], [1.307, 2.814, 8.974], [6.094, 2.23, 8.333], [3.172, 0.339, 5.399], [2.632, 5.292, 4.976], [4.959, 2.502, 2.111], [3.291, 6.03, 8.351], [0.941, 5.637, 6.949], [1.282, 8.86, 4.118], [6.928, 1.246, 5.95], [7.091, 0.208, 0.587], [8.921, 1.799, 8.431], [4.947, 6.336, 6.071], [9.017, 7.932, 3.003], [7.337, 6.189, 4.404], [8.401, 9.398, 8.074], [7.629, 8.82, 4.906], [2.621, 4.126, 2.401], [4.146, 2.674, 6.959]], "Si": [[4.336, 9.366, 9.626], [9.794, 3.25, 8.28], [0.404, 1.73, 5.532], [2.017, 6.756, 7.587], [7.594, 0.51, 4.696], [7.758, 4.627, 4.643], [0.682, 7.913, 2.903], [4.834, 7.514, 2.125], [9.755, 0.282, 8.018], [3.657, 6.697, 5.216], [4.405, 5.464, 9.407], [4.454, 2.481, 8.602], [1.957, 9.214, 5.592], [6.296, 9.612, 1.923], [7.614, 7.651, 3.74], [5.938, 2.358, 3.35], [8.171, 3.647, 1.993], [1.395, 8.535, 9.763], [1.965, 1.479, 9.701]]}}, "structure_relaxed_by_dft": {"cubic_cell_side_angstrom": 9.928, "positions_angstrom": {"Al": [[3.634, 3.119, 1.317], [7.379, 1.605, 9.508], [6.355, 5.823, 6.892], [0.99, 4.509, 5.559], [9.268, 6.397, 8.136], [2.643, 5.659, 3.171], [7.641, 5.383, 9.803], [3.377, 2.038, 5.338], [5.976, 2.594, 6.367], [1.348, 2.887, 2.755], [7.217, 8.202, 8.486]], "N": [[4.68, 9.156, 1.383], [0.761, 0.336, 6.521], [6.443, 7.982, 2.554], [3.65, 1.115, 9.266], [0.822, 7.448, 8.602], [1.643, 2.615, 4.649], [2.585, 7.711, 6.217], [3.921, 6.942, 3.487], [6.646, 0.776, 3.254], [8.917, 4.627, 8.664], [7.221, 3.502, 3.468], [4.099, 3.807, 9.623], [0.894, 0.197, 9.375]], "O": [[2.171, 1.943, 1.372], [7.895, 5.184, 1.56], [5.95, 5.499, 8.703], [7.693, 6.915, 7.154], [9.332, 4.64, 4.823], [9.704, 3.228, 2.235], [8.083, 7.063, 9.53], [5.542, 8.815, 8.679], [2.998, 8.476, 9.439], [9.082, 1.282, 4.594], [7.553, 2.835, 0.749], [1.178, 8.407, 1.445], [4.993, 2.542, 4.701], [4.529, 6.335, 0.909], [1.108, 6.34, 2.984], [6.838, 4.236, 6.076], [0.216, 3.04, 6.646], [1.291, 2.811, 8.978], [6.09, 2.22, 8.336], [3.162, 0.327, 5.353], [2.636, 5.29, 4.964], [4.974, 2.467, 2.097], [3.281, 6.04, 8.363], [0.956, 5.626, 6.958], [1.263, 8.839, 4.116], [6.94, 1.241, 5.947], [7.069, 0.197, 0.572], [8.923, 1.796, 8.441], [4.935, 6.318, 6.068], [9.015, 7.88, 2.959], [7.321, 6.188, 4.407], [8.418, 9.379, 8.061], [7.667, 8.818, 4.874], [2.653, 4.11, 2.4], [4.154, 2.671, 6.953]], "Si": [[4.329, 9.374, 9.632], [9.773, 3.262, 8.289], [0.393, 1.737, 5.539], [2.013, 6.763, 7.586], [7.6, 0.501, 4.683], [7.747, 4.626, 4.647], [0.685, 7.874, 2.903], [4.826, 7.535, 2.128], [9.76, 0.281, 8.023], [3.651, 6.696, 5.207], [4.41, 5.486, 9.403], [4.455, 2.482, 8.602], [1.947, 9.206, 5.577], [6.292, 9.61, 1.921], [7.621, 7.636, 3.719], [5.952, 2.348, 3.338], [8.172, 3.658, 1.991], [1.405, 8.522, 9.776], [1.952, 1.484, 9.707]]}}, "run_times": ["a learned potential's quench at 7 K/ps in LAMMPS, 4 melts to a run, 4 runs (400 to 403 atoms): 4,455 to 4,925 s each on 4 vCPUs (AMD EPYC).", "a learned potential's quench of 6 small cells in LAMMPS (78 atoms): 230 s on 4 vCPUs (AMD EPYC).", "r²SCAN relaxation, 6 runs (78 atoms): 15 to 64 s each on 16 vCPUs (Intel Xeon).", "r²SCAN single point, 6 runs (78 atoms): 6 to 14 s each on 16 vCPUs (AMD EPYC, Intel Xeon).", "HSE06 single point, 6 runs (78 atoms): 10 to 46 s each on 16 vCPUs (AMD EPYC, Intel Xeon)."]}